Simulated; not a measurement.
{"subject": "Segregation of F to the Σ5 (310)[001] symmetric tilt boundary of Ir (fcc)", "series": ["Guests at the Σ5 (310)[001] symmetric tilt boundary of Ir (fcc), in which the guest changes", "F at the grain boundaries of Ir (fcc), in which the boundary changes", "F at the Σ5 (310)[001] symmetric tilt boundary of fcc metals, in which the host changes"], "method": "Plane-wave PAW r²SCAN, at a cutoff of 570 eV, with no spin–orbit coupling, zero-point energy or entropy. The periodic cell has 176 sites and one guest for every 0.94 nm² of the boundary, 9.8 Å from its images. Its size is fixed, and its second boundary, whose atoms are held, is 13.8 Å away. The learned potential PET-MAD proposed forms at the boundary from 52 starts. r²SCAN relaxed 7 of those forms, mostly the likeliest to be lowest. The perfect crystal, in a cell of 108 sites, was searched likewise. The starts had the guest both on sites and in holes, and an atom that it replaces goes to the perfect crystal. A guest beside a vacancy wasn't tried, and a large one may lie lower there. Relaxations ran to 0.015 eV/Å, looser than the program's default, on 4 k-points with a Gaussian smearing of 0.25 eV. Each energy is a single point on 23 k-points, at a smearing of 0.15 eV, with a search for lower electronic states, extrapolated to no smearing. In those the program solves a few k-points and interpolates to the rest, which isn't its default, and the search's trials take a coarser mesh. The other cells' meshes are about as dense. The other methods are such single points on r²SCAN's lowest structures, scaled to their own volume of Ir: PBEsol (510 eV, lengths × 0.9959) and RPBE (510 eV, lengths × 1.011). Neighbours are an element's atoms up to 1.25 times as far as its nearest. A segregation energy is a form's energy less that of the guest's lowest form in the perfect crystal, so a negative one means that the boundary binds it. Whether the guest would dissolve or precipitate isn't tested.", "known_errors": "In our tests on 14 cases in metals, twice the area moved the lowest segregation energy by 0.04 eV on average (6% of the mean size, and at most 0.20 eV), and the change in the work of separation by 0.05 eV on average (5% of the mean size, and at most 0.39 eV). Harder searches on other potentials found a form over 0.05 eV lower, in the bulk or at the boundary, in none of 40 random cases, and on the faces in 1 of 40.", "lab_check": "This sort missed its lab check, of segregation energies in metals. Differences between guests' enthalpies in one metal were off by 0.43 eV, or 139% of their measured size. The median of three of our higher-energy boundaries stood for a polycrystal. Ours is the lowest site's energy at 0 K, while a measurement is made hot, and averages over many sites.", "clean_boundary": {"method": "r²SCAN", "crystal": "fcc", "sigma": 5, "disorientation_deg": 36.87, "energy_J_m2": 1.66, "excess_volume_A": 0.41, "work_of_separation_J_m2": 5.01, "roomiest_hole_radius_A": 2.13, "roomiest_hole_radius_in_the_bulk_A": 1.92, "repeat_in_coincidence_cells": 1, "found_by": "A search of 1,660 trials on interatomic potentials, ranked by the learned PET-MAD, varied the grains' slide, the boundary's number of atoms and its repeat, at the crystal's composition. r²SCAN relaxed the lowest candidates, and this is the lowest of those that ended soundly, or the simplest that ties with it."}, "in_the_perfect_crystal": [{"form": "in place of Ir", "r²SCAN": {"site_without_the_guest": {"neighbours": "12 Ir at a mean 2.72 Å", "Voronoi_volume_A3": 14.2}, "guest_off_that_site_A": 0.55, "guest_to_neighbours_A": {"Ir": [2.35, 2.35, 2.35, 2.79, 2.79, 2.79, 2.79, 2.79, 2.79]}, "guest_Voronoi_volume_A3": 14.2, "largest_move_of_the_host_A": 0.06, "guest_Bader_charge_e": -0.66}}], "at_the_boundary": [{"form": "in place of Ir, 0.4 Å from the plane (the roomiest site)", "such_places_per_nm2": 8.56, "r²SCAN": {"site_without_the_guest": {"neighbours": "10 Ir at a mean 2.75 Å", "Voronoi_volume_A3": 16.6}, "guest_off_that_site_A": 0.79, "guest_to_neighbours_A": {"Ir": [2.25, 2.27, 2.79, 2.8, 2.8]}, "guest_Voronoi_volume_A3": 17.0, "largest_move_of_the_host_A": 0.07, "guest_Bader_charge_e": -0.66, "segregation_energy_eV": -1.74}}, {"form": "near a site of Ir, whose atom it has pushed into a hole, 1.1 Å from the plane", "such_places_per_nm2": 8.56, "r²SCAN": {"site_without_the_guest": {"neighbours": "10 Ir at a mean 2.75 Å", "Voronoi_volume_A3": 16.6}, "guest_off_that_site_A": 0.95, "guest_to_neighbours_A": {"Ir": [2.07, 2.26, 2.27, 2.53]}, "guest_Voronoi_volume_A3": 13.7, "largest_move_of_the_host_but_for_the_pushed_atom_A": 0.19, "guest_Bader_charge_e": -0.67, "segregation_energy_eV": -1.64}}, {"form": "in place of Ir, on the plane", "such_places_per_nm2": 8.56, "r²SCAN": {"site_without_the_guest": {"neighbours": "9 Ir at a mean 2.68 Å", "Voronoi_volume_A3": 15.4}, "guest_off_that_site_A": 1.0, "guest_to_neighbours_A": {"Ir": [2.07, 2.15, 2.51]}, "guest_Voronoi_volume_A3": 16.1, "largest_move_of_the_host_A": 0.19, "guest_Bader_charge_e": -0.66, "segregation_energy_eV": -1.39}}, {"form": "in place of Ir, 1.2 Å from the plane", "such_places_per_nm2": 8.56, "r²SCAN": {"site_without_the_guest": {"neighbours": "10 Ir at a mean 2.67 Å", "Voronoi_volume_A3": 14.9}, "guest_off_that_site_A": 0.68, "guest_to_neighbours_A": {"Ir": [2.07, 2.11]}, "guest_Voronoi_volume_A3": 15.3, "largest_move_of_the_host_A": 0.16, "guest_Bader_charge_e": -0.64, "segregation_energy_eV": -1.05}}, {"form": "interstitial, 0.4 Å from the plane", "such_places_per_nm2": 8.56, "r²SCAN": {"nearest_site_of_the_clean_cell_A": 1.91, "guest_to_neighbours_A": {"Ir": [2.1, 2.23, 2.28, 2.28]}, "guest_Voronoi_volume_A3": 11.9, "largest_move_of_the_host_A": 0.2, "guest_Bader_charge_e": -0.68, "segregation_energy_eV": -0.74}}, {"form": "interstitial, 0.5 Å from the plane", "such_places_per_nm2": 17.11, "r²SCAN": {"nearest_site_of_the_clean_cell_A": 1.76, "guest_to_neighbours_A": {"Ir": [2.04, 2.22, 2.22, 2.25]}, "guest_Voronoi_volume_A3": 12.9, "largest_move_of_the_host_A": 0.49, "guest_Bader_charge_e": -0.69, "segregation_energy_eV": -0.66}}, {"form": "in place of Ir, 3.8 Å from the plane (the tightest site)", "such_places_per_nm2": 8.56, "r²SCAN": {"site_without_the_guest": {"neighbours": "12 Ir at a mean 2.71 Å", "Voronoi_volume_A3": 14.1}, "guest_off_that_site_A": 0.72, "guest_to_neighbours_A": {"Ir": [2.22, 2.27, 2.33]}, "guest_Voronoi_volume_A3": 14.2, "largest_move_of_the_host_A": 0.15, "guest_Bader_charge_e": -0.65, "segregation_energy_eV": 0.14}}], "lowest_form": {"segregation_energy_eV": {"r²SCAN": -1.74, "PBEsol": -1.64, "RPBE": -1.65}, "agreement": "The methods agree on the sign. In r²SCAN, PBEsol and RPBE the boundary binds the guest. They span 0.10 eV, or 6% of the largest."}, "cohesion": {"method": "The cell is parted at the weakest cut that was found for the clean boundary (others may be as weak) by 13 Å of vacuum, with a dipole correction, and relaxed. The change in the work of separation is the guest's energy on the faces less that in its lowest form at the boundary (Rice and Wang's measure), so a positive one strengthens it and a negative one embrittles it. This is ideal brittle parting, with no plasticity, and it matters only as far as the guest gathers there. r²SCAN relaxed 6 of the potential's forms on the faces.", "lab_check": "This sort passed its lab check, of the sign of a guest's effect on cohesion in metals. Most of those measurements are loose, and the size of the change is unchecked.", "doubts": ["Some of these results are doubtful; see the notes after them."], "with_the_guest_in_its_lowest_form_on_or_just_under_either_face": {"form": "1.3 Å beyond the outermost plane of a face, with one Ir site left empty 2.9 Å away", "r²SCAN": {"site_without_the_guest": {"neighbours": "6 Ir at a mean 2.62 Å"}, "guest_off_that_site_A": 2.92, "guest_to_neighbours_A": {"Ir": [2.11, 2.13]}, "largest_move_of_the_host_A": 0.07, "guest_Bader_charge_e": -0.62, "change_in_work_function_eV": 0.28, "segregation_energy_eV": -5.14}, "change_in_work_of_separation_eV_per_guest": {"r²SCAN": -3.4, "PBEsol": -3.65, "RPBE": -3.37}, "at_this_coverage": {"r²SCAN": {"J_m2": -0.58, "percent_of_the_clean_work": -11.6}}, "agreement": "The methods agree on the sign. In r²SCAN, PBEsol and RPBE it lowers the work of this parting, which may not be the easiest. They span 0.28 eV, or 8% of the largest."}, "with_the_guest_left_where_that_cut_finds_it": {"form": "1.3 Å beyond the outermost plane of a face, with one Ir site left empty on the other face", "r²SCAN": {"site_without_the_guest": {"neighbours": "8 Ir at a mean 2.67 Å"}, "guest_to_neighbours_A": {"Ir": [2.21, 2.21]}, "largest_move_of_the_host_A": 0.12, "guest_Bader_charge_e": -0.64, "change_in_work_function_eV": 0.22, "segregation_energy_eV": -4.09}, "change_in_work_of_separation_eV_per_guest": {"r²SCAN": -2.34, "PBEsol": -2.37, "RPBE": -2.34}, "at_this_coverage": {"r²SCAN": {"J_m2": -0.4, "percent_of_the_clean_work": -8.0}}, "agreement": "The methods agree on the sign. In r²SCAN, PBEsol and RPBE it lowers the work of this parting, which may not be the easiest. They span 0.03 eV, or 1% of the largest."}, "notes_on_the_results": {"doubts": ["A form on the faces that relaxed about 0.1 eV lower isn't counted, since in it the guest and another defect lie apart."]}}, "structure": {"about": "The lowest form at the boundary, relaxed in r²SCAN, in Å, from the guest outwards. The boundary is normal to z.", "cell": [[7.69, 6.079, 0.0], [-7.69, 6.079, 0.0], [0.0, 0.0, 27.56]], "atoms": "F 0.00 0.00 0.00; Ir -1.88 0.72 1.00; Ir 1.90 0.72 1.00; Ir -1.97 1.39 -1.41; Ir 0.01 0.22 2.79; Ir 1.98 1.39 -1.41; Ir -1.91 -2.38 -0.20; Ir 1.93 -2.38 -0.20; Ir 0.01 2.68 1.52; Ir 0.01 0.79 -3.11; Ir -1.89 -1.06 -2.48; Ir 1.90 -1.06 -2.48; Ir -1.91 -1.64 2.19; Ir 1.92 -1.64 2.19; Ir 0.01 -2.87 -1.93; Ir 0.01 3.20 -1.90; Ir 0.01 -3.44 1.47; Ir -3.81 -0.45 -0.69; Ir 3.82 -0.45 -0.69; Ir -1.92 3.72 -0.18; Ir 1.93 3.72 -0.18; Ir -1.92 2.01 3.34; Ir 1.93 2.01 3.34; Ir 0.01 -2.23 3.93; Ir 0.01 -1.65 -4.32; Ir -3.82 0.20 2.70; Ir 3.84 0.20 2.70; Ir -3.81 2.61 1.50; Ir 3.83 2.61 1.50; Ir -1.91 2.61 -3.78; Ir 1.93 2.61 -3.78; Ir -1.91 -0.42 4.59; Ir 1.93 -0.42 4.59; Ir -3.84 0.79 -3.14; Ir 3.86 0.79 -3.14; Ir -3.83 -2.85 -1.91; Ir 3.84 -2.85 -1.91; Ir -1.91 0.18 -4.94; Ir 1.92 0.18 -4.94; Ir -1.92 4.44 2.22; Ir 1.93 4.44 2.22; Ir 0.01 1.41 5.18; Ir -1.91 -3.47 -3.78; Ir 1.93 -3.47 -3.78; Ir 0.01 3.86 3.96; Ir -1.92 -4.07 3.31; Ir 1.93 -4.07 3.31; Ir 0.01 5.65 -0.68; Ir -5.75 0.69 0.99; Ir 5.77 0.69 0.99; Ir 0.01 2.00 -5.58; Ir -3.84 -2.22 3.95; Ir 3.85 -2.22 3.95; Ir -3.83 -1.66 -4.35; Ir 3.85 -1.66 -4.35; Ir -5.76 1.37 -1.41; Ir 5.78 1.37 -1.41; Ir 0.01 -5.30 -3.14; Ir 0.01 4.43 -4.34; Ir -5.76 -1.06 -2.51; Ir 5.77 -1.06 -2.51; Ir 0.01 -1.04 6.38; Ir 0.01 -5.87 2.72; Ir -3.84 1.40 5.16; Ir 3.86 1.40 5.16; Ir -1.91 -2.85 5.76; Ir 1.93 -2.85 5.76; Ir 0.01 -0.45 -6.76; Ir -1.91 -2.25 -6.19; Ir 1.93 -2.25 -6.19; Ir -1.91 3.23 5.77; Ir 1.93 3.23 5.77; Ir 0.01 -4.09 -5.57; Ir 0.01 -4.68 5.16; Ir -3.83 1.99 -5.57; Ir 3.85 1.99 -5.57; Ir -1.92 0.81 7.01; Ir 1.94 0.81 7.01; Ir -5.75 -0.41 4.59; Ir 5.77 -0.40 4.59; Ir -3.83 -1.03 6.38; Ir 3.86 -1.03 6.38; Ir -1.93 3.84 -6.19; Ir 1.94 3.84 -6.19; Ir -5.76 0.17 -4.96; Ir 5.77 0.17 -4.96; Ir -1.91 1.39 -7.39; Ir 1.93 1.39 -7.39; Ir -3.83 -0.45 -6.77; Ir 3.85 -0.45 -6.77; Ir 0.01 2.60 7.58; Ir 0.01 5.05 6.39; Ir 0.01 -3.48 7.58; Ir 0.01 -2.87 -8.01; Ir -1.91 -1.64 8.21; Ir 1.93 -1.64 8.21; Ir 0.01 3.21 -8.00; Ir 0.01 5.63 -6.77; Ir 0.01 0.18 8.83; Ir -1.91 -1.04 -8.61; Ir -3.84 2.60 7.58; Ir 1.93 -1.04 -8.61; Ir 3.86 2.60 7.58; Ir -5.76 0.81 7.01; Ir 5.78 0.81 7.01; Ir 0.01 0.78 -9.18; Ir -3.83 -2.87 -8.01; Ir 3.85 -2.87 -8.01; Ir -5.76 1.39 -7.39; Ir 5.78 1.39 -7.39; Ir -1.91 4.44 8.21; Ir 1.93 4.44 8.21; Ir -3.84 0.18 8.83; Ir 3.86 0.18 8.83; Ir -1.91 2.01 9.43; Ir 1.93 2.01 9.43; Ir -3.84 0.77 -9.18; Ir 3.85 0.77 -9.18; Ir 0.01 -2.26 10.00; Ir -1.91 2.59 -9.83; Ir 1.93 2.59 -9.83; Ir -5.76 -1.04 -8.61; Ir 5.78 -1.04 -8.61; Ir -1.91 -4.07 9.43; Ir 1.93 -4.07 9.43; Ir 0.01 -1.64 -10.46; Ir -1.91 -3.49 -9.83; Ir 0.01 -5.31 -9.18; Ir 1.93 -3.49 -9.83; Ir 0.01 -5.90 8.83; Ir 0.01 3.82 10.00; Ir -1.91 -0.45 10.65; Ir 1.93 -0.45 10.65; Ir -3.84 -2.26 10.00; Ir 3.86 -2.26 10.00; Ir -1.91 0.16 -11.06; Ir 1.93 0.16 -11.06; Ir -3.83 -1.64 -10.46; Ir 3.86 -1.64 -10.46; Ir 0.01 4.44 -10.45; Ir 0.01 1.40 11.27; Ir 0.01 2.01 -11.56; Ir -3.83 1.40 11.27; Ir 3.86 1.40 11.27; Ir -5.76 -0.45 10.65; Ir 5.78 -0.45 10.65; Ir 0.01 -4.67 11.27; Ir 0.01 -4.07 -11.56; Ir -3.83 2.01 -11.56; Ir 3.86 2.01 -11.56; Ir -1.91 -2.88 11.87; Ir 1.94 -2.88 11.87; Ir 0.01 -1.03 12.38; Ir -1.91 3.20 11.87; Ir 1.94 3.20 11.87; Ir -5.76 0.16 -11.05; Ir 5.78 0.16 -11.05; Ir -1.91 -2.27 -12.28; Ir 1.93 -2.27 -12.28; Ir 0.01 -0.33 -12.78; Ir -3.83 -1.03 12.38; Ir -1.91 3.81 -12.28; Ir 1.93 3.81 -12.28; Ir 3.86 -1.03 12.38; Ir -1.91 0.77 13.10; Ir 1.93 0.77 13.10; Ir -3.83 -0.33 -12.78; Ir 3.86 -0.33 -12.78; Ir 0.01 5.05 12.38; Ir 0.01 2.71 13.60; Ir 0.01 -3.37 13.60; Ir 0.01 5.75 -12.78; Ir -5.76 0.77 13.10; Ir 5.78 0.77 13.10; Ir -3.83 2.71 13.60; Ir 3.86 2.71 13.60"}, "run_times": ["relaxations with the learned potential PET-MAD, which propose the guest's sites, 3 runs (108 to 176 atoms): 100 to 451 s each on 16 vCPUs (AMD EPYC, Intel Xeon).", "r²SCAN relaxation, 5 runs (108 to 109 atoms): 135 to 604 s each on 8 vCPUs (AMD EPYC).", "r²SCAN single point, with a search for lower electronic states, in the DFT code (108 atoms): 302 s on 16 vCPUs (AMD EPYC).", "r²SCAN single point, with a search for lower electronic states, in the DFT code (108 atoms): 50 s on one H100.", "PBEsol stresses of the perfect crystal, for its lattice, in the DFT code (1 atoms): 5 s on 16 vCPUs (AMD EPYC).", "PBEsol single point, with a search for lower electronic states, in the DFT code, 6 runs (108 to 176 atoms): 22 to 69 s each on one H200.", "RPBE stresses of the perfect crystal, for its lattice, in the DFT code (1 atoms): 5 s on 16 vCPUs (AMD EPYC).", "RPBE single point, with a search for lower electronic states, in the DFT code, 6 runs (108 to 176 atoms): 25 to 62 s each on one H200.", "RPBE single point, with a search for lower electronic states, in the DFT code (108 atoms): 30 s on one H100.", "r²SCAN relaxation (176 atoms): 16 s on one H100.", "r²SCAN relaxation, 16 runs (176 to 177 atoms): 18 to 38 s each on one H200.", "r²SCAN single point, with a search for lower electronic states, in the DFT code, 12 runs (176 to 177 atoms): 63 to 122 s each on one H200.", "r²SCAN relaxation (176 atoms): 372 s on 16 vCPUs (AMD EPYC).", "PBEsol single point, with a search for lower electronic states, in the DFT code (176 atoms): 60 s on one H100."]}